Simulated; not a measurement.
{"film": "amorphous Ga₂O₃", "defect": "one F in place of an O", "series": "F atoms in place of O in amorphous Ga₂O₃, from site to site", "method": "Plane-wave PAW DFT in our DFT code, at the one k-point (¼, ¼, ¼) and at the film's own fixed lattice. r²SCAN found the structures, with the middle of a smooth cutoff at 330 eV in the searches and then at 540 eV. HSE06, DD-PBE0 and HISS are single points at those structures, at 510 eV. DD-PBE0 has 1/ε∞ = 0.307 of exact exchange, by the film's calculated ε∞, and HISS is a double range-separated hybrid. An even number of electrons was relaxed without spin, and then tested for a lower magnetic state in r²SCAN, but not in the hybrids. \"HSE06, relaxed\" is no single point, but has each structure converged again in HSE06. At each charge DFT relaxed starting structures about the site. Where a first round of those gave a form of the wanted sort, with an even number of electrons, a learned potential proposed more. The lowest form of that sort was taken, which needn't be the lowest in the cell. Where hops were searched, it then settled, step by step, into any lower minimum that it reaches with its charge kept, either over less than 0.2 eV or, if that minimum is no hop away, by a way no higher than its lowest hop. The film wasn't annealed about it. At +1 it's the ion F⁻ at the chosen O's site, or within 2.5 Å of it. At −1, r²SCAN searched for a form that traps two further electrons on metals, of which one lies within 4.2 Å of that site or of the ion. Where there is none, or the level (+1/−1) lies over the conduction edge, it's a shallow donor as far as this search shows, and any such trap is at most metastable. Its starts had the ion at or beside its site, so that form and level are for an ion that has had no time to diffuse away. Parting into a neutral vacancy and a distant ion is often lower, and is estimated apart, where both were calculated. That adds the vacancy's formation energy to that of the added ion that is its cell's lowest in r²SCAN, with no interaction or barrier. Charge 0 wasn't searched, since all three traps of one electron that we tested gave it to the band in a larger cell. A hop moves the defect by over 1.5 Å, or changes which anions are bonded to each other. It keeps its charge all the way, and in r²SCAN has a barrier back of at least 0.15 eV. Ways on which the charge leaves for a band weren't aimed at, and don't count. A move of under 2.5 Å counts only if the ion both loses a metal and gains one. Changing places with an O was hardly searched. A hop may only cross the void that it's in, and leaving that can take several times as much, so the lowest doesn't show how mobile it is. Its hops were aimed at places between the film's atoms. Most leave its own site vacant, though an O may move in. Those by way of a second vacancy, which may be far lower, weren't searched. A hop's barrier is r²SCAN's highest saddle over the start, with no zero-point energy or correction for images. Where it has several, those within 0.1 eV of that one were tested too, and some lower ones, as where its prefactor is large. Its rate adds the waiting time over any of them that lengthens the wait by a quarter or more in some method. An untested one may still be the slowest. A rate is along that one way, and counts no time in any minimum but the start. A hop's end may fall further. A single hop may be undone, so these aren't the activation energies of diffusion. Climbing-image nudged elastic bands (NEBs) ran towards the likeliest neighbouring minima. A saddle was sought at each hump, and any that converged was relaxed down both sides, until saddles, or NEBs with no hump, joined the two ends, or a few rounds had run. The lowest hops found are given, with each sort of end in turn. Rates are from harmonic transition-state theory with quantum modes and no thermal expansion, times Skodje and Truhlar's tunnelling factor for a parabolic barrier. A prefactor is one saddle's rate divided by exp(−barrier/kT), so it includes the zero-point energy, which the barrier leaves out. Every method's rate has r²SCAN's prefactor, in which any other mode within 15 cm⁻¹ of zero counts as 15. The modes are the whole cell's, at the lower cutoff. Structures and charges are r²SCAN's. A way that was still unjoined after a few rounds of NEBs was dropped, unless those put it under every joined hop, in which case more were run. In, Ga and Zn count as bonded to O, F or N within 2.65, 2.35 and 2.5 Å, and to Cl within 0.35 more. Two anions are bonded within 2.1 Å, or 2.3 with Cl. A metal's count of O leaves out an added O₂. Its bond to O is broken or made if it passes that length by 0.15 Å on both sides.", "film's_making": "The film is modelled by 8 cubic, periodic and stoichiometric cells of 180 atoms, with no surface and no hydrogen of their own. A learned potential cooled each from a melt, at 10 K/ps from 1,900 to 700 K, at no pressure. r²SCAN relaxed the cells to zero pressure, though a cube keeps a shear stress of about 1 GPa, and aged them: it put a vacancy (neutral, and +2) or a proton at each O, or a hydride beside each metal atom, relaxed, undid that and relaxed again, and kept any form that was over 0.04 eV lower with no O–O or metal–metal bond. A wider search can still find lower ones. A sputtered or ALD film isn't made so, and its structure may differ.", "known_errors": "At 14 sites of seven such defects in two compositions, r²SCAN's search was repeated with about twice the starts and paths. Two, of F and Cl in an O's place, found lower starts and hadn't ended. Of the others' 14 lowest barriers, eight stayed within 0.05 eV, and six fell, by 3 to 23%, so a lower hop is often missed. Converged again in cells four times as large, in r²SCAN at the lower cutoff, 13 barriers moved by 0.06 eV (root mean square; 4% of their mean), and one of them by about 20%. Another, which moves 26 atoms, didn't converge there. At the same structures, 94 r²SCAN barriers, none of them O₂'s, differed in VASP by 0.05 eV (root mean square; 4% of their mean), and the oxide ion's by 9%. Against the RPA at the same structures, 131 barriers of F, Cl, N₂ and the oxide ion differed by 8% in r²SCAN, 4% in HSE06, 5% in DD-PBE0 and 14% in HISS (root mean squares, over their mean of 1.3 eV). These defects' prefactors weren't tested, and nor was the harmonic approximation.", "lab_check": "We know of no measured barrier or rate that is surely this defect's, so these values are unchecked.", "cell": {"atoms": "Ga72 O108", "side_Å": 12.95, "film's_density_g/cm³": 5.26}, "site": "cell 1, site 80 (Ga3), an O that was chosen at random, apart from its cell's others", "charges": [{"charge": "+1", "start": {"it_is": "a fluoride ion", "its_anions": [{"atom": "F", "its_metals_(and_how_many_O_each_has)": "Ga at 1.94 Å (4 O), Ga at 2.10 Å (5 O)", "Bader_charge_e": -0.8}]}, "search": "18 relaxations at neighbouring places, 10 NEBs and 11 saddles, some of which may be the same", "hops": [{"hop": "F moves to another place", "its_move_Å": 2.29, "its_metals": {"kept": "none", "lost": "Ga2", "gained": "Ga"}, "from_its_site_at_the_start_and_the_end_Å": [0.6, 2.9], "an_O_ends_within_1_Å_of_where_it_was": false, "saddles_on_the_way": 1, "film's_change": {"furthest_move": "F by 2.29 Å", "move_over_0.5_Å": "1 F, 3 Ga and 4 O", "bonds_broken": "4 Ga–O", "bonds_made": "4 Ga–O"}, "saddle": {"its_unstable_mode_moves_most": "F", "its_anions": [{"atom": "F", "its_metals_(and_how_many_O_each_has)": "Ga at 1.93 Å (3 O), Ga at 2.18 Å (5 O)", "Bader_charge_e": -0.8}], "atoms_within_3.5_Å_of_the_moving_F_xyz": "F 0.00 0.00 0.00; Ga 1.00 -1.04 1.28; Ga 0.02 -1.50 -1.59; O 0.49 -2.39 0.14; O -0.72 0.04 -2.55; O -0.13 -0.57 2.62; O 1.54 2.02 -0.95; Ga 0.26 1.59 -2.22; O 1.77 -1.03 -1.98; O 2.76 -0.53 0.93; O -3.01 0.13 -0.72; O -2.36 0.96 2.08; O -1.84 -2.19 -1.62; Ga -2.90 -1.72 -0.25; O -1.02 2.89 -1.45; Ga 0.96 3.26 0.27; Ga 3.10 -1.20 -0.76; Ga -1.98 -0.76 2.78", "imaginary_wavenumber_cm⁻¹": 63}, "end": {"it_is": "a fluoride ion", "its_anions": [{"atom": "F", "its_metals_(and_how_many_O_each_has)": "Ga at 1.80 Å (3 O)", "Bader_charge_e": -0.78}]}, "end_over_the_start_eV": {"r²SCAN": 0.73, "HSE06": 0.69, "DD-PBE0": 0.68, "HISS": 0.62, "HSE06, relaxed": 0.68}, "barrier_eV": {"r²SCAN": 1.07, "HSE06": 1.03, "DD-PBE0": 1.01, "HISS": 0.93, "HSE06, relaxed": 1.03}, "barrier's_range_across_methods": {"eV": 0.14, "percent_of_their_mean": 13}, "zero-point_change_eV": 0.02, "rates": {"100 °C": {"prefactor_THz": 3.0, "log10_of_the_rate_per_second": {"r²SCAN": -1.9, "HSE06": -1.4, "DD-PBE0": -1.2, "HISS": -0.1, "HSE06, relaxed": -1.4}, "range_in_decades": 1.8}, "250 °C": {"prefactor_THz": 3.5, "log10_of_the_rate_per_second": {"r²SCAN": 2.3, "HSE06": 2.7, "DD-PBE0": 2.8, "HISS": 3.6, "HSE06, relaxed": 2.7}, "range_in_decades": 1.3}, "400 °C": {"prefactor_THz": 3.8, "log10_of_the_rate_per_second": {"r²SCAN": 4.6, "HSE06": 4.9, "DD-PBE0": 5.0, "HISS": 5.6, "HSE06, relaxed": 4.9}, "range_in_decades": 1.0}}}], "barriers_of_the_other_hops_that_were_found,_in_r²SCAN_at_the_lower_cutoff_eV": [1.52, 2.62, 2.84, 3.3, 3.33], "notes": ["r²SCAN's search also met a minimum 0.31 eV under the start, with the defect 3.0 Å away and 5 of the atoms moved by over 0.5 Å."]}], "note_on_the_runs": "A run of rough relaxations has up to four, with the time of all and the steps of the longest.", "run_times": ["rough r²SCAN relaxations of a search, in our DFT code, 5 runs (180 atoms): 353 to 2,842 s each on 4 vCPUs (AMD EPYC, Intel Xeon).", "rough r²SCAN bands, with their saddles and descents, in our DFT code, 10 runs (180 atoms): 240 to 5,929 s each on 4 vCPUs (AMD EPYC, Intel Xeon).", "r²SCAN saddle search and single point, in our DFT code (180 atoms): 349 s on 8 vCPUs (AMD EPYC 9755).", "single points in HSE06, DD-PBE0, HISS, with the search for lower states, in our DFT code, 2 runs (180 atoms): 39 to 78 s each on one H100.", "HSE06 saddle search and single point, in our DFT code (180 atoms): 41 s on one H100.", "r²SCAN relaxation and single point, in our DFT code (180 atoms): 316 s on 8 vCPUs (AMD EPYC 9755).", "HSE06 relaxation and single point, in our DFT code (180 atoms): 26 s on one H100.", "the whole cell's rough r²SCAN force constants, by finite differences, in our DFT code, 2 runs (180 atoms): 226 to 238 s each on one H100."]}